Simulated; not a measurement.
{"property": "nucleation of a metal on a surface: a small cluster", "metal": "Ir", "atoms": 3, "substrate": "Ge(100)-(2×1), with one H on each dimer atom", "series": ["Ir clusters on Ge(100)-(2×1), with one H on each dimer atom, by the number of atoms", "Clusters of 3 atoms on Ge(100)-(2×1), with one H on each dimer atom, by the metal", "Clusters of 3 Ir atoms, by the substrate"], "slab": "The slab was cut from the bulk crystal, with 7 atomic layers and an H-capped back. The lowest 2 layers and their H are held. Its cell has 80 atoms.", "method": "Plane-wave PAW DFT, with a dipole correction, a 2×2 k-mesh shifted off Γ and 0.03 eV of Gaussian smearing, from which the energies are extrapolated to none. r²SCAN+rVV10 (cutoff 570 eV) chose the structures. PBEsol (510 eV) and rev-vdW-DF2 (510 eV) relaxed those again wherever they give a value, with no wider search. All are on r²SCAN+rVV10's lattice. In the DFT code each final energy had a search for lower electronic states with collinear spins, which doesn't try every magnetic order. There is no spin–orbit, zero-point or thermal term, and no vibrations were calculated. The free atom is in each method's lowest state, which needn't be the real atom's.", "search": "The learned potentials PET-MAD-S v1.6.0 and PET-OMat-S v1.0.0 (with D3) and a third one relaxed 594 random, grown and altered starts, some of them as deep as the lone adatom, and any that split or came within 4.3 Å of its periodic image was dropped. r²SCAN+rVV10 at 450 eV on a 1×1 k-mesh shifted off Γ began to relax 15 of their low structures, and went on with 8, of which 3 had the full settings. A potential also chose some of the relaxations' steps, but every structure here ends on DFT's own forces (at most 0.06 eV/Å, or 0.08 in the other relaxed methods). The lone adatom was relaxed from a structure that another search had found.", "definitions": "On the learned potentials most of this metal's clusters break bonds of this surface, so flat and heaped ones aren't compared. The energies are of the lowest structure that was met by relaxing clusters onto the surface, and include any reaction, so the binding against free atoms is only a lower bound. A positive binding is a gain.", "known_errors": "This method missed our own marks against measurements. In r²SCAN+rVV10, dimers' binding on metals had a median error of 47% (0.09 eV; always guessing the measured median gives 34%), too strong in 6 of 14, with the right sign in 10 of 11 changes over 0.1 eV. Lone atoms' binding, nearly all on metals, had a median error of 26% (0.53 eV; always guessing the measured median gives 15%), too strong in 21 of 26, with the right sign in 48 of 62 changes over 0.1 eV. Whether the flat cluster of six is the lower gave the observed wetting in 50 of 59 pairs, and wrongly said 'wets' in 9 and 'does not wet' in 0, while guessing that metals alone are wetted gets 50. No nitride, silica or passivated face was among these. A search of twice the effort from another seed, on 5 random pairs of this sort, ended over 0.1 eV lower for 3 of 10 structures and as much higher for 1 (by at most 0.6 eV, or 4% of that one's binding against free atoms).", "doubts": ["Some of these results are doubtful; see the notes after them."], "energies_eV": {"binding per atom, against lone adatoms": {"r²SCAN+rVV10": 0.8, "PBEsol": 0.72, "rev-vdW-DF2": 0.53}, "energy per atom over the bulk metal": {"r²SCAN+rVV10": 1.13, "PBEsol": 1.0, "rev-vdW-DF2": 0.94}, "binding per atom, against free atoms": {"r²SCAN+rVV10": 6.45, "PBEsol": 7.37, "rev-vdW-DF2": 6.77}}, "agreement_on_the_sign": {"binding per atom, against lone adatoms": "all 3 methods agree"}, "structures_in_r²SCAN+rVV10": {"surface_cell_ang": [[11.31, 0.0], [0.0, 11.31]], "lowest": {"shape": "planar", "distances_between_neighbours_ang": [2.86, 2.9], "each_atom's_nearest_in_the_slab_ang": ["H 1.61, Ge 2.30, Ge 2.37, Ge 2.46, Ge 2.53", "H 1.55, Ge 2.52, Ge 2.52, Ge 2.58, Ge 2.60, Ge 2.61", "Ge 2.29, Ge 2.38, Ge 2.40, Ge 2.43"], "heights_over_the_clean_slab's_highest_atom_but_H_ang": [0.12, -0.27, -0.12], "slab_bonds_parted": {"Ge–Ge": 9, "Ge–H": 2}, "largest_move_of_a_slab_atom_but_H_ang": 3.87, "bader_charge_e": -1.8, "atoms'_Hirshfeld_moments_muB": [0.0, 0.0, 0.0], "moment_of_the_cell_muB": 0.0, "work_function_eV": 4.69, "binding_within_the_cluster_lifted_off_and_frozen_eV": 4.39, "binding_of_that_frozen_cluster_to_the_slab_eV": 14.95, "distance_to_its_periodic_image_ang": 8.3, "atoms_from_its_middle_ang": ["Ir 2.09 -1.77 0.21", "Ir -0.41 -0.42 -0.18", "Ir -1.68 2.18 -0.03"], "nearest_slab_atoms_ang": ["H -1.37 -1.26 0.70", "H 1.79 -3.06 1.11", "Ge -0.94 1.10 1.85", "Ge 1.40 -0.03 1.54", "Ge 0.26 -2.71 -0.98", "Ge -2.72 0.34 -1.11", "Ge 0.21 3.16 -1.14", "Ge -3.37 3.93 0.18", "Ge 3.99 -3.32 0.22", "Ge 3.11 0.11 -1.14", "Ge -1.13 -1.08 -2.57"]}}, "lone_adatom": {"binding_against_the_free_atom_eV": {"r²SCAN+rVV10": 5.65, "PBEsol": 6.65, "rev-vdW-DF2": 6.24}, "in_r²SCAN+rVV10": {"each_atom's_nearest_in_the_slab_ang": ["H 1.61, Ge 2.20, Ge 2.43, Ge 2.44, Ge 2.53"], "heights_over_the_clean_slab's_highest_atom_but_H_ang": [0.06], "slab_bonds_parted": {"Ge–Ge": 3, "Ge–H": 1}, "largest_move_of_a_slab_atom_but_H_ang": 2.06, "bader_charge_e": -0.74, "atoms'_Hirshfeld_moments_muB": [0.0], "moment_of_the_cell_muB": 0.0, "work_function_eV": 4.77}}, "free_atom's_unpaired_electrons": {"r²SCAN+rVV10": 3.0, "PBEsol": 3.0, "rev-vdW-DF2": 3.0, "HSE06+D3(BJ)": 3.0}, "bulk_metal_cohesive_energy_eV": {"r²SCAN+rVV10": 7.58, "PBEsol": 8.38, "rev-vdW-DF2": 7.71}, "clean_slab_in_r²SCAN+rVV10": {"band_edges_from_the_vacuum_on_a_2x2_mesh_through_Gamma_eV": [-4.9, -3.54]}, "other_runs": "Those of the lone adatom, the clean slab and the other references are in this pair's record of two atoms, and each smaller cluster's in its own.", "notes_on_the_results": {"doubts": ["On the learned potentials, bonds of the slab parted under 100% of the clusters of four that were let down on it. Such structures are many, so a lower one may well have been missed, for the lone adatom too."]}, "run_times": ["relaxations with a learned potential, and not DFT, 2 runs (83 atoms): 10 to 21 s each on one shared H100.", "search for a cluster's structures on the learned potential PET-MAD-S v1.6.0 (83 atoms): 912 s on 8 vCPUs (Intel Xeon).", "search for a cluster's structures on the learned potential PET-OMat-S v1.0.0 (83 atoms): 921 s on 8 vCPUs (AMD EPYC).", "r²SCAN+rVV10 points of a first look at a cluster, in the DFT code, 5 runs (83 atoms): 241 to 372 s each on 8 vCPUs (AMD EPYC 9755).", "r²SCAN+rVV10 points of a first look at a cluster (first steps chosen on PET-MAD-S v1.6.0, corrected to them), in the DFT code, 2 runs (83 atoms): 252 to 422 s each on 8 vCPUs (AMD EPYC 9755, Intel Xeon).", "r²SCAN+rVV10 points of a first look at a cluster (first steps chosen on PET-OMat-S v1.0.0, corrected to them), in the DFT code (83 atoms): 272 s on 8 vCPUs (AMD EPYC 9755).", "r²SCAN+rVV10 points that relax a cluster (first steps chosen on PET-OMat-S v1.0.0, corrected to them), in the DFT code (83 atoms): 162 s on 8 vCPUs (AMD EPYC 9755).", "r²SCAN+rVV10 points that relax a cluster (first steps chosen on PET-MAD-S v1.6.0, corrected to them), in the DFT code, 2 runs (83 atoms): 108 to 348 s each on 8 vCPUs (AMD EPYC 9755).", "r²SCAN+rVV10 points that relax a cluster, in the DFT code (83 atoms): 194 s on 8 vCPUs (AMD EPYC 9755).", "r²SCAN+rVV10 points that relax a cluster, with the search for lower states (first steps chosen on PET-OMat-S v1.0.0, corrected to them), in the DFT code (83 atoms): 1,634 s on 16 vCPUs (AMD EPYC 9755).", "r²SCAN+rVV10 points that relax a cluster, with the search for lower states (first steps chosen on PET-MAD-S v1.6.0, corrected to them), in the DFT code (83 atoms): 1,444 s on 16 vCPUs (Intel Xeon).", "search for a cluster's structures at the lone adatom's depth, on the learned potential PET-MAD-S v1.6.0, 2 runs (83 atoms): 209 to 211 s each on 16 vCPUs (AMD EPYC).", "search for a cluster's structures at the lone adatom's depth, on the learned potential PET-OMat-S v1.0.0, 2 runs (83 atoms): 180 to 226 s each on 16 vCPUs (AMD EPYC).", "r²SCAN+rVV10 points of a first look at a cluster (first steps chosen on PET-MAD-S v1.6.0, corrected to them), in the DFT code, 4 runs (83 atoms): 20 to 29 s each on one H100.", "r²SCAN+rVV10 points of a first look at a cluster (first steps chosen on PET-OMat-S v1.0.0, corrected to them), in the DFT code, 3 runs (83 atoms): 26 to 40 s each on one H100.", "r²SCAN+rVV10 points that relax a cluster (first steps chosen on PET-MAD-S v1.6.0, corrected to them), in the DFT code, 3 runs (83 atoms): 23 to 38 s each on one H100.", "r²SCAN+rVV10 points that relax a cluster (first steps chosen on PET-OMat-S v1.0.0, corrected to them), in the DFT code (83 atoms): 21 s on one H100.", "r²SCAN+rVV10 points that relax a cluster, with the search for lower states (first steps chosen on PET-MAD-S v1.6.0, corrected to them), in the DFT code (83 atoms): 47 s on one H100.", "PBEsol points that relax a cluster, with the search for lower states (first steps chosen on PET-MAD-S v1.6.0, corrected to them), in the DFT code (83 atoms): 27 s on one H100.", "rev-vdW-DF2 points that relax a cluster, with the search for lower states (first steps chosen on PET-MAD-S v1.6.0, corrected to them), in the DFT code (83 atoms): 42 s on one H100.", "r²SCAN+rVV10 single points of a cluster lifted off its slab, with the search for lower states, in the DFT code (3 atoms): 27 s on one H100."]}